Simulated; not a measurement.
{"formula": "ZrNi2Pt", "space_group": "Cmcm", "property": "orbital make-up of the electronic states", "method": {"name": "r²SCAN, with Löwdin's projections of the states", "program": "our DFT code", "known_error": "In our tests on 61 crystals, our DFT code and VASP agreed within 0.05 eV on a centre and 1 point on a share nine times in ten, but another choice of orbitals often changes a share by 10 to 60% of itself, and typically moves a centre by 0.1 eV, or by 0.3 for an early metal's d and 0.7 for a metal's p."}, "notes": ["Our DFT code projects the states on free atoms' orbitals, made orthogonal by Löwdin's method, and our own script averages over energy, so counts and shares are approximate.", "A shell's centre is the mean energy of the middle 80% of its filled states, over all its element's atoms, and its marks are the means around their 10% and 90% points. Its count includes its share of the bonds, so a formally empty shell has one too.", "Energies are from the Fermi level, and states are counted down to −12 eV, or −17 for Zr 4d. A shell may have gaps between its marks, so its centre is a mean and needn't be a level. Weight in a distant band can pull a mark far out, and the centre too.", "Densities of states are of both spins, and are converged to about 5%, except beside narrow peaks and in dips. Those at the Fermi level are averaged over about 0.1 eV, so beside a steep edge they take in its tail.", "The rest of the states lies in shells that aren't named, such as most elements' outer s, or in no orbital, as between the atoms. Most metals' empty p shells aren't projected on, so their neighbours' counts and shares take in part of that weight.", "These states are calculated without spin–orbit coupling, which would split Pt 5d."], "structure": {"cell": {"a": 5.49, "b": 9.282, "c": 4.412}, "sites": [["Zr", "4c", 0, 0.1607, 0.25], ["Ni", "8g", 0.2388, 0.4212, 0.25], ["Pt", "4c", 0, 0.6594, 0.25]], "relaxed_in": "r²SCAN", "starting_structure": "a guess, made by putting other elements into another crystal's structure, and relaxing or resizing it with learned potentials"}, "values": {"filled_shells": {"Zr 4d": {"electrons_per_atom": 3.1, "centre_eV": -3.23, "lower_mark_eV": -5.7, "upper_mark_eV": -1.0}, "Ni 3d": {"electrons_per_atom": 8.9, "centre_eV": -1.92, "lower_mark_eV": -3.8, "upper_mark_eV": -0.9}, "Pt 5d": {"electrons_per_atom": 8.9, "centre_eV": -4.15, "lower_mark_eV": -5.6, "upper_mark_eV": -1.6}}, "states_at_the_fermi_level_per_eV_per_atom": 0.27, "mean_states_per_eV_per_atom_in_ranges_from_the_fermi_level": {"−1.5 to 0 eV": 1.25, "−0.3 to 0 eV": 0.13, "0 to 0.3 eV": 0.37, "0 to 1.5 eV": 0.64}, "shares_at_the_fermi_level_percent": {"Ni 3d": 52, "Zr 4d": 12, "Pt 5d": 11, "the rest": 25}, "states_at_the_fermi_level_per_eV_per_atom_of_its_element": {"Zr 4d": 0.13, "Ni 3d": 0.28, "Pt 5d": 0.12}}, "ground_state": {"method": "r²SCAN", "program": "our DFT code", "energy_above_hull_meV_per_atom": 0, "magnetic_order": "none"}, "notes_on_the_results": {"notes": ["Within 1.5 eV of the Fermi level the density of states, per eV and atom and averaged over about 0.1 eV, is highest (3.00) at the lower end of that range. Within 1.5 eV of the Fermi level it is lowest (0.10) at −0.15 eV."]}, "run_times": {"this_property": ["Our DFT code, r²SCAN single point with density of states (8 atoms, 8×8×8 k-mesh, 2,940-point k-mesh for the density of states): 28 s on 16 vCPUs (AMD EPYC)."]}}